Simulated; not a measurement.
{"subject": "a clean grain boundary", "material": "Ge (diamond)", "boundary": "Σ5 (210)[001] symmetric tilt boundary", "method": "Plane-wave PAW DFT in our DFT code, at 0 K, without vibrations or spin–orbit coupling. The cell is a periodic bicrystal of 48 atoms, with two equivalent boundaries about 15 Å apart. r²SCAN relaxed its atoms (to 0.01 eV/Å, from a shaken start in place of the program's test for saddles) and its third vector, with the other two held at r²SCAN's bulk lattice. The boundary's energy is the bicrystal's excess over the perfect crystal, on the same k-points in the plane. The work of separation is the energy to part one boundary into two faces in 2 times its repeat, so it has no plastic work and no larger reconstruction. The faces are as the cut leaves them, and may keep part of the boundary. They may also be rough, or rebuild within that repeat as they relax. r²SCAN relaxed the faces on a coarser mesh, and their energy is on one as fine as the bicrystal's. Wherever its k-points in the plane aren't the bicrystal's, the work counts from a further single point of the bicrystal on them. The values in HSE06 and PBEsol are single points on r²SCAN's structures, scaled evenly to each method's own bulk volume. The bicrystal's mesh has 12 k-points (8 in HSE06), a Gaussian smearing of 0.01 eV is extrapolated to none, and the smooth cutoff's middle is 450 eV in r²SCAN, 300 eV in HSE06 and 450 eV in PBEsol. The search for lower electronic states was on for these energies.", "search": "Potentials only proposed the structures. 786 trials, many with annealing, varied the grains' slide and the boundary's number of atoms, in repeats of up to 2 coincidence cells. Most ran on Tersoff's and Kumagai's potentials for silicon, scaled to this lattice, and the learned potential PET-MAD ranked the best. The first two searches, which were independent, ended on the same energy. No other form came close on the potential, and r²SCAN relaxed this one. The cut is the weakest that the potential found in 461 trials, in the boundary's own repeat and a larger one. It tried flat and wavy cuts, and others from annealing which side each atom goes to, on a fitted count of broken bonds.", "lab_check": "Our energies of semiconductors' boundaries have no lab check, as we found no usable measurement in Si or Ge.", "our_tests": "These are of samples from all our crystals. Of 62 boundaries searched again, about three times as long and from other seeds, 4 fell by 3 to 5% in energy and no other by over 1%. In 30, grains 1.7 times as thick changed the energy by 1.3% on average (at most 6.5%), and the excess volume by 0.03 Å (10% of its mean). Relaxing 13 again, with no symmetry and the program's own tolerances and test for saddles, left 12 within 0.5%, while one grain of the other transformed. On six, VASP's r²SCAN was within 3% of our DFT code's in the work of separation, and in the energy within 4%, or 0.003 J/m² for a twin of 0.02.", "doubts": ["Its work of separation is an upper bound, as a larger repeat or a further search may find a weaker cut."], "geometry": {"relation": "The upper grain is the lower one turned by 180° about the boundary's normal.", "disorientation_deg": 36.9, "lower_grain's_directions": {"x": "[001]", "y": "[1-20]"}, "r²SCAN_lattice_constants_A": [5.677, 5.677, 5.677], "in_series": ["symmetric tilt about [001], at 53.1° (the tilt angle, which is 0° on (100))", "symmetric tilt about [11-2], at 101.5° (the tilt angle, which is 0° on (1-10))", "the misorientation of the (310) twin, on other planes through [001], at 45° (the plane's inclination to (310))"]}, "boundary_energy_J_m2": {"r²SCAN": 0.364, "HSE06": 0.347, "PBEsol": 0.299}, "work_of_separation_J_m2": {"r²SCAN": 1.96, "HSE06": 1.94, "PBEsol": 1.79}, "agreement": "The methods agree on the sign of the boundary's energy, and span 18% of r²SCAN's value. The methods agree on the sign of the work of separation, and span 9% of r²SCAN's value.", "r²SCAN_plain_faces": {"about": "r²SCAN relaxed the perfect crystal's slab, 14 Å thick or more and in its smallest repeat, at the flat cut on this plane that the potential found weakest. Where the grains' planes differ, it's the mean of their two slabs. The work to those faces is the work of that cleaving less the boundary's energy.", "work_of_cleaving_the_perfect_crystal_J_m2": 2.36, "work_of_separation_to_those_faces_J_m2": 2.0}, "r²SCAN_form": {"about": "A bond joins atoms within 3.07 Å. An atom is disturbed if its nearest shells, of twelve or more atoms, lie, as a root mean square, over a tenth of the shortest bond from their places in either grain. A hole's radius is the distance from its middle to the nearest nucleus. Counts are for one boundary.", "excess_volume_A3_per_A2": 0.04, "repeat_in_coincidence_cells": 1, "repeat's_area_A2": 36.0, "the_boundary's_plane_is": "no mirror or glide plane", "disturbed_atoms_per_nm2": 30.5, "net_bonds_missing_per_nm2": 0.0, "bonds_cut_in_separation_per_nm2": 11.1, "shortest_distances_A": {"bicrystal": {"Ge–Ge": 2.42}, "bulk": {"Ge–Ge": 2.46}}, "roomiest_hole's_radius_A": {"bicrystal": 2.64, "bulk": 2.46}}, "r²SCAN_sites": {"about": "The 9 most disturbed of the boundary's unlike sites, and then the bulk's.", "columns": ["element", "height_over_the_boundary_A", "in_each_repeat", "bonds", "shortest_bond_A", "mean_bond_A", "voronoi_volume_A3", "bader_charge_e"], "rows": [["Ge", 0.0, 1, 4, 2.44, 2.47, 23.2, -0.01], ["Ge", 0.79, 2, 4, 2.42, 2.46, 22.9, -0.04], ["Ge", 1.16, 2, 4, 2.43, 2.48, 23.9, 0.02], ["Ge", 1.95, 2, 4, 2.43, 2.44, 22.9, 0.0], ["Ge", 2.7, 2, 4, 2.42, 2.44, 22.1, 0.0], ["Ge", 3.08, 2, 4, 2.46, 2.48, 23.3, 0.01], ["Ge", 3.81, 2, 4, 2.46, 2.46, 23.0, 0.01], ["Ge", 4.56, 2, 4, 2.42, 2.44, 22.5, 0.0], ["Ge", 5.04, 2, 4, 2.45, 2.46, 22.9, 0.0], ["Ge", "bulk", null, 4, 2.46, 2.46, 22.9, 0.0]]}, "band_edges_eV": {"about": "The bicrystal's levels are of its sampled k-points alone, which can miss their extremes by tenths of an eV, and a level within about 0.05 eV of an edge can't be told from it. The grains' edges are the perfect crystal's, aligned by the potentials at the atoms in their middles, and where the grains differ, the edge nearer to midgap is taken, and their offset alone narrows the cell's gap. A level beyond its edge, or a gap wider than the crystal's, comes from that sampling or the thin grains, and means only that no level was found in the gap there.", "r²SCAN": {"gap": 0.48, "the_perfect_crystal's_gap": 0.35, "highest_filled_level_over_the_valence_edge": -0.1, "lowest_empty_level_over_the_conduction_edge": 0.02}, "HSE06": {"gap": 0.81, "the_perfect_crystal's_gap": 0.72, "highest_filled_level_over_the_valence_edge": -0.1, "lowest_empty_level_over_the_conduction_edge": 0.0}}, "r²SCAN_structure": {"about": "The relaxed bicrystal, in Cartesian Å. One boundary lies at z = 15.27, and the other at about 0.", "cell": [[5.677, 0.0, 0.0], [-2.838, 6.347, 0.0], [0.0, 0.0, 30.539]], "atoms": ["Ge -1.42 6.18 0.00", "Ge -0.47 1.27 0.79", "Ge 0.91 3.24 1.16", "Ge -0.41 5.11 1.95", "Ge 3.87 0.60 2.70", "Ge 2.41 2.55 3.08", "Ge -1.87 4.43 3.81", "Ge 2.45 6.33 4.56", "Ge 1.02 1.93 5.04", "Ge -0.42 3.80 5.71", "Ge 0.99 5.69 6.42", "Ge 2.43 1.29 6.96", "Ge 3.85 3.17 7.63", "Ge 2.43 5.05 8.31", "Ge 0.99 0.65 8.85", "Ge -0.42 2.55 9.56", "Ge 1.02 4.42 10.23", "Ge 2.45 0.01 10.71", "Ge 3.81 1.91 11.46", "Ge 2.41 3.80 12.19", "Ge -1.81 5.75 12.57", "Ge -0.41 1.23 13.32", "Ge 0.91 3.11 14.11", "Ge -0.47 5.08 14.48", "Ge 4.26 0.17 15.27", "Ge 3.31 5.08 16.06", "Ge 1.92 3.11 16.43", "Ge 3.25 1.23 17.22", "Ge -1.03 5.75 17.97", "Ge 0.43 3.80 18.35", "Ge 4.70 1.91 19.08", "Ge 0.39 0.01 19.83", "Ge 1.82 4.42 20.31", "Ge 3.26 2.55 20.98", "Ge 1.85 0.65 21.69", "Ge 0.41 5.05 22.23", "Ge -1.02 3.17 22.90", "Ge 0.41 1.29 23.58", "Ge 1.85 5.69 24.12", "Ge 3.26 3.80 24.83", "Ge 1.82 1.93 25.50", "Ge 0.39 6.33 25.97", "Ge -0.97 4.43 26.73", "Ge 0.43 2.55 27.46", "Ge 4.64 0.60 27.84", "Ge 3.25 5.11 28.59", "Ge 1.92 3.24 29.38", "Ge 3.31 1.27 29.75"]}, "run_times": ["search for the boundary's low forms, on Tersoff's potential for silicon (in LAMMPS) and the learned potential PET-MAD: 295 s on 16 vCPUs (AMD EPYC).", "search for the boundary's low forms, on Kumagai's potential for silicon (in LAMMPS) and the learned potential PET-MAD: 299 s on 16 vCPUs (AMD EPYC).", "r²SCAN relaxation of the bulk, in our DFT code (2 atoms): 6 s on 16 vCPUs (AMD EPYC).", "r²SCAN relaxation of one form of the boundary, with single points of it and of the perfect crystal, in our DFT code (48 atoms): 114 s on 8 vCPUs (AMD EPYC).", "r²SCAN single points of the bicrystal and the perfect crystal, in our DFT code (48 atoms): 156 s on 16 vCPUs (Intel Xeon 6975P-C).", "search for the weakest cut, on the learned potential PET-MAD, 2 runs (48 to 96 atoms): 41 to 99 s each on 16 vCPUs (AMD EPYC, Intel Xeon).", "r²SCAN relaxation and single point of the cleaved cell, in our DFT code, 2 runs (48 atoms): 197 to 262 s each on 16 vCPUs (AMD EPYC, Intel Xeon 6975P-C).", "search for the weakest cut, by annealing on broken bonds and then on the learned potential PET-MAD, 2 runs (48 to 96 atoms): 69 to 142 s each on 16 vCPUs (AMD EPYC, Intel Xeon).", "r²SCAN relaxation and single point of the cleaved cell, in our DFT code (96 atoms): 23 s on one H100.", "HSE06 relaxation of the bulk, in our DFT code (2 atoms): 26 s on 16 vCPUs (AMD EPYC).", "HSE06 single points of the bicrystal and the perfect crystal, in our DFT code (48 atoms): 24 s on one H100.", "HSE06 single point of the cleaved cell, in our DFT code (96 atoms): 39 s on one H100.", "HSE06 single point of the bicrystal, on the k-points of its wider cleaved cell, in our DFT code (48 atoms): 22 s on one H100.", "PBEsol relaxation of the bulk, in our DFT code (2 atoms): 5 s on 16 vCPUs (AMD EPYC).", "PBEsol single points of the bicrystal and the perfect crystal, in our DFT code (48 atoms): 201 s on 8 vCPUs (Intel Xeon).", "PBEsol single point of the cleaved cell, in our DFT code (96 atoms): 26 s on one H100.", "search for the perfect crystal's weakest flat cut, on the learned potential PET-MAD (24 atoms): 27 s on 8 vCPUs (AMD EPYC).", "r²SCAN relaxation and single point of the cleaved cell, in our DFT code (24 atoms): 145 s on 8 vCPUs (AMD EPYC 9755)."]}